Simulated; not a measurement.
{"series": "Adsorption of SiCl4 on hydroxylated Al₂O₃", "what_changes": "its form and face", "about": "These values are gathered from the members' own records, and the series may have further members that aren't given here. A pair of members is compared in the methods that have both. The methods disagree on it if two put it in opposite orders, each by more than any stated margin, and it's otherwise too close to tell if one is within that margin. Signs are counted likewise. A percentage is null where the mean size is within the margin. Agreement between methods doesn't show that they're right.", "quantities": [{"quantity": "adsorption energy, in eV", "methods_and_checks": ["Plane-wave PAW DFT, with one adsorbate in a periodic slab's cell. A learned potential proposed the poses, r²SCAN+rVV10 relaxed the best, and the other functionals took its lowest structure, which they relaxed again on metals and left as it was elsewhere, so another form may be lower in them. Each value is for the lowest structure found in which the adsorbate stays whole, counted from the clean slab and the free adsorbate, and is negative for binding. A member that reacted in every start, or in effect in its lowest structure, is missing. Reactions weren't searched for and no barrier was calculated, so a member with no remark on a lower product may be only metastable too. Members can also differ in their cell, as each one's coverage shows, and unlike surfaces in their slab's thickness and in how fully they're ended."], "members": [{"member": "hydroxylated α-Al₂O₃(0001), with 15.3 bridging OH per nm²", "note": "0.7 per nm²; hydrogen-bonded; its class is unchecked against measurements", "r²SCAN+rVV10": -0.45, "rev-vdW-DF2": -0.4, "RPBE-D3": -0.48, "HSE06-D3": -0.58, "ωB97M-V": -0.49}, {"member": "hydroxylated α-Al₂O₃(1-102), with 4.1 terminal OH and 4.1 bridging OH per nm²", "note": "0.8 per nm²; Si bonded to the surface's O at 1.66 Å, hydrogen-bonded; counted from a metastable form of the clean slab; the search also met a lower product of a reaction, at -1.88 eV in r²SCAN+rVV10; its class is unchecked against measurements", "r²SCAN+rVV10": -1.21, "rev-vdW-DF2": -0.98, "RPBE-D3": -0.83, "HSE06-D3": -1.35, "ωB97M-V": -1.28}, {"member": "amorphous Al₂O₃ with 7.2 OH per nm²", "note": "0.9 per nm²; Si bonded to the surface's O at 1.73 Å, hydrogen-bonded, with 1 O–H bond of the slab opened, reaching below the outermost atoms; counted from a metastable form of the clean slab; its class is unchecked against measurements", "r²SCAN+rVV10": -0.85, "rev-vdW-DF2": -0.63, "RPBE-D3": -0.49, "HSE06-D3": -0.99, "ωB97M-V": -0.95}], "agreement": {"margin": 0.05, "all methods": {"on_each_member's_sign": {"agree": 3, "disagree": 0}, "on_each_pair's_order": {"agree": 2, "disagree": 0, "too_close_to_tell": 1}}, "rev-vdW-DF2 against r²SCAN+rVV10": {"on_each_member's_sign": {"agree": 3, "disagree": 0}, "on_each_pair's_order": {"agree": 3, "disagree": 0}, "mean_difference": 0.167, "mean_absolute_difference_as_percent_of_the_mean_size": 19.9, "mean_absolute_difference_in_changes_between_members_as_percent_of_their_mean_size": 23.7}, "RPBE-D3 against r²SCAN+rVV10": {"on_each_member's_sign": {"agree": 3, "disagree": 0}, "on_each_pair's_order": {"agree": 2, "disagree": 0, "too_close_to_tell": 1}, "mean_difference": 0.237, "mean_absolute_difference_as_percent_of_the_mean_size": 30.7, "mean_absolute_difference_in_changes_between_members_as_percent_of_their_mean_size": 53.9}, "HSE06-D3 against r²SCAN+rVV10": {"on_each_member's_sign": {"agree": 3, "disagree": 0}, "on_each_pair's_order": {"agree": 3, "disagree": 0}, "mean_difference": -0.137, "mean_absolute_difference_as_percent_of_the_mean_size": 16.3, "mean_absolute_difference_in_changes_between_members_as_percent_of_their_mean_size": 1.3}, "ωB97M-V against r²SCAN+rVV10": {"on_each_member's_sign": {"agree": 3, "disagree": 0}, "on_each_pair's_order": {"agree": 3, "disagree": 0}, "mean_difference": -0.07, "mean_absolute_difference_as_percent_of_the_mean_size": 8.4, "mean_absolute_difference_in_changes_between_members_as_percent_of_their_mean_size": 7.9}}}]}